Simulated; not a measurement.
{"formula": "V6MnAl", "space_group": "Pm-3", "property": "magnetic ordering temperature, exchange couplings and magnons", "method": {"name": "r²SCAN linear response, with a classical Monte Carlo", "program": "The DFT code and UppASD 6.0.2"}, "notes": ["The spins are turned slightly, with all the electrons free to relax, and the energy is mapped on E = −Σ J e·e over pairs of unit vectors, so a positive J favours parallel spins.", "The Curie–Weiss temperature is much rougher than an ordering temperature, and can have the wrong sign where couplings compete.", "A coupling's neighbours are the number of such pairs that an atom of its first site has, on average.", "The remaining notes are on the crystal's structure and ground state.", "r²SCAN can give a metal moments that are too large, or that the real one lacks, and can choose the wrong order."], "caution": "Some of these results are doubtful; see the notes after them.", "structure": {"cell": {"a": 4.74}, "sites": [["V", "6f", 0.2442, 0, 0.5], ["Mn", "1a", 0, 0, 0], ["Al", "1b", 0.5, 0.5, 0.5]], "relaxed_in": "r²SCAN", "starting_structure": "a guess, made by putting other elements into a known structure and scaling its cell"}, "values": {"curie_temperature_K": 484, "mean_field_temperature_K": 631, "curie_weiss_temperature_K": -241, "model_keeps_the_order": true, "magnon_bandwidth_meV": 346, "mean_spins_with_what_they_induce_μB": {"V": 0.42, "Mn": 2.41}, "chief_couplings": [{"pair": "V–V", "distance_Å": 2.31, "neighbours": 1, "spins": "parallel", "J_meV": -5.0}, {"pair": "V–V", "distance_Å": 2.43, "neighbours": 1, "spins": "parallel", "J_meV": -9.8}, {"pair": "V–V", "distance_Å": 2.9, "neighbours": 8, "spins": "parallel", "J_meV": -2.8}, {"pair": "V–Mn", "distance_Å": 2.64, "neighbours": 2, "spins": "opposed", "J_meV": -20.5}, {"pair": "V–Mn", "distance_Å": 4.3, "neighbours": 2, "spins": "opposed", "J_meV": -6.8}, {"pair": "V–Mn", "distance_Å": 5.42, "neighbours": 4, "spins": "opposed", "J_meV": -1.3}, {"pair": "Mn–Mn", "distance_Å": 4.74, "neighbours": 6, "spins": "parallel", "J_meV": 3.1}]}, "ground_state": {"method": "r²SCAN", "program": "dft", "energy_above_hull_meV_per_atom": null, "magnetic_order": "ferrimagnetic"}, "notes_on_the_results": {"notes": ["In this calculation it is a metal.", "All of one atom's couplings add up to: V +29.8, Mn +409 meV. In such a sum each counts as positive where it favours this order. The model fades them out between 12 and 24 Å, and each sum is of the faded ones, though the chief couplings are given whole. In the model, parallel spins lie 101 meV per spin above this order, with the structure held.", "In the model this order is stable against every small turn, so no spiral, canting or other order lies lower.", "Pairs with the small moments of V carry 95% of the couplings. Such moments change their size as they turn, which the model leaves out, so the temperatures are rough. Couplings that oppose this order cancel 35% of those that favour it. The Monte Carlo's figure is sensitive to errors in that share. In a ferrimagnet the Curie–Weiss temperature describes only the susceptibility far above the transition, and says little about the transition itself.", "The magnons are from linear spin-wave theory without anisotropy, and the long waves' energy doesn't go as the square of their wavevector, so no stiffness is given for them. The higher magnons would be broadened by the electrons' spin flips.", "The response is on a k-mesh of 864 points, with a smearing of 0.1 eV.", "A metal's distant couplings converge slowly. In our test on 142 metals of up to 16 atoms, by the force theorem, a k-mesh 1.5 times as fine, with the couplings faded out by 36 Å, changed the mean-field temperature by a median 1%. It changed those stiffnesses and magnon speeds that we would give as values by a median 3%, and one in ten by over 14%, and it reversed the order's stability against small turns in 9 of the metals.", "The remaining notes are on the crystal's structure and ground state.", "The energy above the hull isn't given, since it didn't pass our checks."]}, "run_times": {"this_property": ["r²SCAN single point (8 atoms, 128 k-points, spin-polarised, light settings): 8 s on 4 vCPUs (AMD EPYC).", "r²SCAN single point with exchange couplings (8 atoms, 864 k-points, spin-polarised): 12 min on 8 vCPUs (Intel Xeon).", "UppASD, classical Heisenberg Monte Carlo temperature scan with the model's ground state and spin waves (7 spins and 13,289 couplings per cell, supercells of some thousands of spins): 12 min on 4 vCPUs (AMD EPYC).", "Together these used 2.4 vCPU-hours."]}}